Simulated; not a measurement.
{"formula": "La7Ni2S2", "space_group": "Imm2", "property": "Bader charges", "method": {"name": "r²SCAN, with Bader's analysis of the density", "program": "our DFT code", "known_error": "In our tests on over 100 crystals, our DFT code's and VASP's mean charges of an element differed by 0.01 e in the median, and by about 0.3 e at most, in perchlorates, where our DFT code's match a calculation with all the electrons."}, "notes": ["Sites are numbered by element in the order of the structure's list, and are given only where an element's atoms differ by 0.05 e or more.", "A Bader charge is not an oxidation state: in a salt it's usually smaller, and in an alloy it also counts how the atoms share the space.", "Our own script averages the atoms' charges, and gives any maximum of the density on a bond between two like atoms of a non-metal or metalloid to those atoms.", "Electrons between the atoms, as in an electride, count as an atom's unless the density has a maximum there.", "The remaining notes are on the crystal's structure and ground state.", "r²SCAN can give a metal moments that are too large, or that the real one lacks, and can choose the wrong order."], "caution": "The crystal's structure or ground state is in some doubt; see the notes after the results.", "structure": {"cell": {"a": 3.967, "b": 15.801, "c": 9.623}, "sites": [["La", "2a", 0, 0, 0], ["La", "4d", 0, 0.116, 0.4034], ["La", "4d", 0, 0.3141, 0.5957], ["La", "4d", 0, 0.3637, 0.2398], ["Ni", "4d", 0, 0.2483, 0.9151], ["S", "2a", 0, 0, 0.6774], ["S", "2b", 0, 0.5, 0.7402]], "relaxed_in": "r²SCAN", "starting_structure": "a guess, made by putting other elements into a structure that a learned potential had relaxed, and scaling its cell"}, "values": {"mean_charges_e": {"La": 0.92, "Ni": -1.7, "S": -1.51}, "charges_of_unlike_sites_e": {"La1": 0.82, "La2": 1.14, "La3": 0.62, "La4": 1.04}, "mean_basin_volumes_Å3": {"La": 27.5, "Ni": 26.4, "S": 28.1}}, "ground_state": {"method": "r²SCAN", "program": "our DFT code", "energy_above_hull_meV_per_atom": 132, "magnetic_order": "ferromagnetic", "kind_of_order_is_decided_in_this_method": false}, "notes_on_the_results": {"notes": ["The remaining notes are on the crystal's structure and ground state.", "The magnetic order is undecided, since a rougher run with opposed spins, which are slight within the atomic spheres, ended near or below parallel spins and wasn't followed up."]}, "run_times": {"this_property": ["Our DFT code, r²SCAN single point with Bader charges, 2 runs (11 atoms, 320 k-points, spin-polarised): 1.9 to 3.2 min each on 16 vCPUs (AMD EPYC)."]}}